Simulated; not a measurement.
{"property": "energy of slip along a plane", "host": "Ti", "host_structure": "hcp", "slip": "slip by 1/3[-1 -1 2 3] on (1 1 -2 2)", "series": ["The slip by 1/3[-1 -1 2 3] on (1 1 -2 2) in hcp crystals", "Slip in hcp Ti"], "definition": "It's the generalised stacking-fault energy: the excess over the perfect crystal, for each unit of area, as the crystal above a plane slips on that below. Its highest value is the unstable fault energy, and isn't a dislocation's Peierls barrier. On the straight path the atoms and the cell relax only along the normal. On the free path they also relax sideways, at right angles to the vector. No atom relaxes along the vector, and the plane keeps its smallest cell, so a lower route may exist.", "method": "r²SCAN, with plane waves and PAW, in a leaning periodic cell of 36 atoms with no vacuum, and one slip plane in its 22 Å. The learned potential PET-MAD mapped 187 shifts, up to 1.9 Å to either side of the straight path. Its lowest route gave the free path's starts. The plane waves faded out smoothly about a cutoff of 360 eV, with Gaussian smearing of 0.2 eV, and energies are taken to zero width. It was relaxed on 7×6×1 k-points, and its energy is on 11×10×2. The DFT code's search for lower electronic states ran on each final structure, on the coarser mesh, and included magnetic ones. PBEsol, RPBE and LDA repeated the highest points as single points on r²SCAN's structures, at 330, 330 and 330 eV. The structures were scaled by 0.989 for PBEsol, 1.011 for RPBE and 0.976 for LDA, which brings the pure host to that functional's own volume. There is no spin–orbit coupling, and no vibration or temperature. Neighbours are listed out to 3.51 Å, or to 1.22 times the nearest one's distance if that is more.", "known_errors": "The energy of slip hasn't been checked against measurements. Cells half as long again moved six curves' tops by 0.3% on average. A search on a wider grid, with about four times the points, found no lower unbroken path for any of 20 curves drawn at random.", "doubts": ["Some of these results are doubtful; see the notes after them."], "geometry_r2SCAN": {"vector_in_the_printed_cells_ang": [0.0, 5.49, 0.0], "its_length_ang": 5.49, "gap_between_the_atomic_planes_ang": 1.24}, "straight_path": {"highest_energy_mJ_per_m2": {"r2SCAN": 1205, "PBEsol": 1147, "RPBE": 1082, "LDA": 1122}, "agreement": "The methods agree on the sign. They span 123, or 11% of their mean size.", "its_share_of_the_vector": 0.67, "steepest_slope_r2SCAN_GPa": 10.12, "curve_r2SCAN": {"share_of_the_vector": [0.062, 0.125, 0.188, 0.25, 0.312, 0.375, 0.438, 0.5, 0.562, 0.625, 0.67, 0.688, 0.75, 0.812, 0.875, 0.938], "energy_mJ_per_m2": [182, 480, 676, 702, 592, 498, 502, 631, 904, 1146, 1205, 1200, 1073, 805, 474, 154], "restoring_stress_GPa": [9.7, 7.02, 3.54, -1.72, -3.48, -1.39, 1.49, 5.86, 8.74, 4.73, 0.47, -1.09, -5.98, -9.11, -10.12, -7.97], "expansion_along_the_normal_ang": [0.04, 0.16, 0.24, 0.28, 0.28, 0.26, 0.21, 0.16, 0.17, 0.21, 0.22, 0.21, 0.16, 0.1, 0.05, 0.01], "largest_moment_muB": [0.0, 0.74, 0.71, 0.48, 0.0, 0.0, 0.0, 0.0, 0.18, 0.0, 0.0, 0.0, 0.0, 0.2, 0.0, 0.0], "shortest_distance_across_the_plane_ang": ["Ti–Ti 2.79", "Ti–Ti 2.77", "Ti–Ti 2.77", "Ti–Ti 2.78", "Ti–Ti 2.79", "Ti–Ti 2.72", "Ti–Ti 2.58", "Ti–Ti 2.48", "Ti–Ti 2.46", "Ti–Ti 2.49", "Ti–Ti 2.51", "Ti–Ti 2.51", "Ti–Ti 2.51", "Ti–Ti 2.53", "Ti–Ti 2.58", "Ti–Ti 2.68"]}, "at_the_highest_point_r2SCAN": {"on_the_coarser_mesh_mJ_per_m2": 1181, "nearest_inequivalent_atoms": [{"element": "Ti", "height_ang": -4.4, "neighbours_ang": "1 Ti at 2.819, 2 Ti at 2.873, 2 Ti at 2.884, 2 Ti at 2.899, 1 Ti at 2.913, 2 Ti at 2.962, 2 Ti at 2.975"}, {"element": "Ti", "height_ang": -3.28, "neighbours_ang": "1 Ti at 2.774, 1 Ti at 2.819, 2 Ti at 2.839, 2 Ti at 2.873, 2 Ti at 2.884, 1 Ti at 2.903, 1 Ti at 2.946, 2 Ti at 3.008"}, {"element": "Ti", "height_ang": -1.88, "neighbours_ang": "1 Ti at 2.765, 2 Ti at 2.830, 2 Ti at 2.873, 1 Ti at 2.901, 1 Ti at 2.946, 1 Ti at 2.963, 1 Ti at 2.996, 2 Ti at 3.008"}, {"element": "Ti", "height_ang": -0.92, "neighbours_ang": "1 Ti at 2.505, 1 Ti at 2.765, 1 Ti at 2.774, 2 Ti at 2.830, 1 Ti at 2.839, 2 Ti at 2.873, 1 Ti at 2.996"}], "cell_ang": [[5.085, 0.0, 0.0], [0.0, 5.49, 0.0], [0.0, 0.527, 22.544]], "atoms_ang": ["Ti 0.848 0.195 0.890", "Ti 1.695 2.940 0.890", "Ti 3.390 4.900 2.156", "Ti 4.238 2.155 2.156", "Ti 0.848 4.115 3.365", "Ti 1.695 1.370 3.365", "Ti 3.390 3.330 4.648", "Ti 4.238 0.585 4.648", "Ti 0.848 2.545 5.828", "Ti 1.695 5.289 5.828", "Ti 3.390 1.759 7.159", "Ti 4.238 4.504 7.159", "Ti 0.848 0.974 8.270", "Ti 1.695 3.719 8.270", "Ti 3.390 5.679 9.672", "Ti 4.238 2.934 9.672", "Ti 0.848 4.894 10.635", "Ti 1.695 2.149 10.635", "Ti 3.390 2.297 12.474", "Ti 4.238 5.042 12.474", "Ti 0.848 1.512 13.438", "Ti 1.695 4.257 13.438", "Ti 3.390 0.727 14.839", "Ti 4.238 3.472 14.839", "Ti 0.848 5.432 15.951", "Ti 1.695 2.687 15.951", "Ti 3.390 4.647 17.281", "Ti 4.238 1.902 17.281", "Ti 0.848 3.862 18.461", "Ti 1.695 1.117 18.461", "Ti 3.390 3.077 19.744", "Ti 4.238 5.822 19.744", "Ti 0.848 2.292 20.953", "Ti 1.695 5.037 20.953", "Ti 3.390 1.507 22.219", "Ti 4.238 4.252 22.219"]}}, "free_path": {"highest_energy_mJ_per_m2": {"r2SCAN": 875, "PBEsol": 830, "RPBE": 793, "LDA": 803}, "agreement": "The methods agree on the sign. They span 82, or 10% of their mean size.", "its_share_of_the_vector": 0.69, "curve_r2SCAN": {"share_of_the_vector": [0.062, 0.125, 0.188, 0.25, 0.312, 0.375, 0.438, 0.5, 0.562, 0.625, 0.688, 0.75, 0.812, 0.875, 0.938], "energy_mJ_per_m2": [153, 474, 672, 685, 545, 418, 388, 454, 633, 807, 875, 781, 559, 308, 101], "restoring_stress_GPa": [8.77, 7.3, 3.41, -2.38, -4.41, -2.46, 0.36, 3.38, 6.33, 3.91, -0.31, -4.97, -7.41, -7.03, -4.92], "expansion_along_the_normal_ang": [0.01, 0.15, 0.25, 0.29, 0.29, 0.26, 0.23, 0.21, 0.25, 0.3, 0.26, 0.22, 0.17, 0.1, 0.03], "move_to_the_side_ang": [0.0, 0.0, 0.0, 0.0, 0.0, 0.0, 0.01, 0.01, 0.01, 0.0, 0.0, 0.0, 0.0, 0.0, 0.0], "largest_moment_muB": [0.0, 0.73, 0.71, 0.45, 0.0, 0.0, 0.0, 0.3, 0.39, 0.58, 0.21, 0.0, 0.0, 0.0, 0.0], "shortest_distance_across_the_plane_ang": ["Ti–Ti 2.77", "Ti–Ti 2.76", "Ti–Ti 2.77", "Ti–Ti 2.79", "Ti–Ti 2.79", "Ti–Ti 2.80", "Ti–Ti 2.71", "Ti–Ti 2.65", "Ti–Ti 2.64", "Ti–Ti 2.68", "Ti–Ti 2.68", "Ti–Ti 2.70", "Ti–Ti 2.72", "Ti–Ti 2.75", "Ti–Ti 2.78"]}, "at_the_highest_point_r2SCAN": {"on_the_coarser_mesh_mJ_per_m2": 853, "nearest_inequivalent_atoms": [{"element": "Ti", "height_ang": -3.26, "neighbours_ang": "1 Ti at 2.756, 1 Ti at 2.851, 2 Ti at 2.856, 2 Ti at 2.880, 1 Ti at 2.907, 1 Ti at 2.921, 1 Ti at 2.927, 1 Ti at 2.944, 1 Ti at 2.957, 1 Ti at 2.988", "moment_muB": -0.0}, {"element": "Ti", "height_ang": -1.95, "neighbours_ang": "1 Ti at 2.767, 2 Ti at 2.841, 1 Ti at 2.866, 1 Ti at 2.911, 1 Ti at 2.944, 2 Ti at 2.953, 1 Ti at 2.966, 2 Ti at 2.990", "moment_muB": 0.15}, {"element": "Ti", "height_ang": -1.95, "neighbours_ang": "1 Ti at 2.768, 2 Ti at 2.841, 1 Ti at 2.867, 1 Ti at 2.913, 1 Ti at 2.943, 1 Ti at 2.952, 1 Ti at 2.957, 1 Ti at 2.965, 2 Ti at 2.992", "moment_muB": 0.15}, {"element": "Ti", "height_ang": -0.85, "neighbours_ang": "1 Ti at 2.682, 1 Ti at 2.754, 1 Ti at 2.767, 2 Ti at 2.787, 1 Ti at 2.879, 1 Ti at 2.912, 1 Ti at 2.965, 1 Ti at 2.992, 1 Ti at 3.476", "moment_muB": -0.21}, {"element": "Ti", "height_ang": 0.84, "neighbours_ang": "1 Ti at 2.682, 1 Ti at 2.757, 1 Ti at 2.769, 2 Ti at 2.787, 1 Ti at 2.883, 1 Ti at 2.911, 1 Ti at 2.965, 1 Ti at 2.991, 1 Ti at 3.476", "moment_muB": 0.21}, {"element": "Ti", "height_ang": 1.94, "neighbours_ang": "1 Ti at 2.769, 2 Ti at 2.842, 1 Ti at 2.868, 1 Ti at 2.912, 1 Ti at 2.943, 1 Ti at 2.951, 1 Ti at 2.957, 1 Ti at 2.964, 2 Ti at 2.992", "moment_muB": -0.14}], "cell_ang": [[5.085, 0.0, 0.0], [0.0, 5.49, 0.0], [0.0, 0.623, 22.589]], "atoms_ang": ["Ti 0.849 0.195 0.874", "Ti 1.695 2.940 0.875", "Ti 3.392 4.900 2.125", "Ti 4.237 2.155 2.125", "Ti 0.851 4.115 3.353", "Ti 1.693 1.370 3.353", "Ti 3.395 3.330 4.611", "Ti 4.233 0.585 4.612", "Ti 0.857 2.545 5.825", "Ti 1.687 5.289 5.827", "Ti 3.412 1.759 7.108", "Ti 4.217 4.504 7.108", "Ti 0.877 0.974 8.295", "Ti 1.665 3.719 8.295", "Ti 3.445 5.679 9.606", "Ti 4.179 2.934 9.609", "Ti 1.030 4.894 10.704", "Ti 1.510 2.149 10.707", "Ti 3.571 2.394 12.405", "Ti 4.053 5.138 12.401", "Ti 0.901 1.608 13.502", "Ti 1.637 4.353 13.500", "Ti 3.420 0.823 14.813", "Ti 4.208 3.568 14.814", "Ti 0.870 5.528 16.002", "Ti 1.675 2.783 15.999", "Ti 3.399 4.743 17.284", "Ti 4.229 1.998 17.282", "Ti 0.852 3.958 18.497", "Ti 1.691 1.213 18.497", "Ti 3.394 3.173 19.756", "Ti 4.236 5.918 19.756", "Ti 0.850 2.388 20.984", "Ti 1.695 5.133 20.983", "Ti 3.392 1.603 22.234", "Ti 4.237 4.348 22.234"]}}, "perfect_crystal_r2SCAN": {"space_group": "P6_3/mmc (194)", "unstrained_cell_to_which_the_indices_refer": {"a_ang": 2.936, "b_ang": 2.936, "c_ang": 4.639, "alpha": 90.0, "beta": 90.0, "gamma": 120.0}, "bulk_modulus_at_fixed_shape_and_sites_GPa": 117, "atoms": [{"element": "Ti", "neighbours_ang": "6 Ti at 2.873, 6 Ti at 2.936"}]}, "notes_on_the_results": {"doubts": ["r²SCAN gave atoms moments of up to 0.74 μB, though the host isn't a magnet. It tends to overstate metals' magnetism."]}, "run_times": ["r²SCAN relaxation of the perfect crystal, in the DFT code (2 atoms): 17 s on 8 vCPUs (AMD EPYC).", "a search of paths of slip on the learned potential PET-MAD (20 atoms): 48 s on 16 vCPUs (AMD EPYC).", "r²SCAN single points of the perfect crystal, in the DFT code (36 atoms): 246 s on 8 vCPUs (AMD EPYC).", "r²SCAN relaxations and single points along a slip, in the DFT code, 32 runs (36 atoms): 133 to 1,523 s each on 16 vCPUs (AMD EPYC).", "PBEsol search for the perfect crystal's volume, in the DFT code (2 atoms): 5 s on 8 vCPUs (AMD EPYC).", "PBEsol single points on r²SCAN's structures, in the DFT code (36 atoms): 232 s on 16 vCPUs (AMD EPYC).", "RPBE search for the perfect crystal's volume, in the DFT code (2 atoms): 7 s on 8 vCPUs (AMD EPYC).", "RPBE single points on r²SCAN's structures, in the DFT code (36 atoms): 229 s on 16 vCPUs (AMD EPYC).", "LDA search for the perfect crystal's volume, in the DFT code (2 atoms): 5 s on 8 vCPUs (AMD EPYC).", "LDA single points on r²SCAN's structures, in the DFT code (36 atoms): 193 s on 16 vCPUs (AMD EPYC)."]}